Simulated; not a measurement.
{"property": "cleavage", "host": "WS2", "host_structure": "2H", "plane": "(0 0 0 1)", "series": ["The cleavage of 2H-WS2", "The cleavage of 2H crystals on (0 0 0 1)"], "definition": "The work of separation is the energy to part the crystal at a cut, per unit area, and so is the sum of the two new faces' energies. The rigid one moves the two sides apart with no atom relaxed, and the traction is its slope with the opening. The cut is the one with the lowest relaxed work that was found in the plane's own cell, and the lowest work also counts any wider cell that was searched. Griffith's toughness is the stress intensity at which a sharp mode-I crack on this plane releases the lowest work, by anisotropic elasticity in plane strain. It is given as a range over the directions of the crack's front. It leaves out lattice trapping and plastic flow, so a ductile metal's real toughness is far higher. The z axis is the plane's normal, so a slab's upper face is (0 0 0 1).", "method": "r²SCAN+rVV10 in VASP 6.6.1 (a patched build), on 12 atoms that are 25.0 Å thick, in a cell of 3.17 × 3.17 Å at 60°, with about 12.5 Å of vacuum once they're apart. The learned potential PET-MAD ranked 2 cuts of the plane's own cell, and searched the lowest for other forms, in 36 relaxations from shakes and bursts of heat. It searched 1 doubled cell and the 2×2 one likewise, for reconstructions and stepped cuts, in 2476 more. r²SCAN+rVV10 then relaxed the starts that are listed, and every value and structure here is DFT's. No atom was added or removed, and a reconstruction of a longer period would be missed. Proposed forms in which a layer peels off were left out, since in a metastable crystal they begin another phase. So were clean faces on which the search's heat or hard shakes had put an atom on another element's site, or sunk one metal below another, which takes diffusion. The slab's middle, with 4 of its atoms, was held as in the crystal. The rest was relaxed on 49 k-points, and the energy is on 144 k-points, with Gaussian smearing of 0.1 eV and, where its faces differ, a dipole correction. A relaxation had that only if the slab has a gap and its two vacuum levels differ by over 1 eV. The closed cell has the same points in the plane, and its cut was opened by lengthening its third vector, with fewer points along that as it opens. All values are from plane waves to 600 eV and the PAW datasets W_sv_GW and S_h. Stresses were corrected for the basis's Pulay stress. The clean cells were run without spin. rev-vdW-DF2 and optB88-vdW repeated the key energies, and the traction at r²SCAN+rVV10's peak, as single points on its structures, strained to their own lattices. The other functionals had the starting moments of r²SCAN+rVV10's magnetic states, and tried no others. Bader's charges are from critic2. Neighbours are listed out to 2.94 Å, or to 1.22 times the nearest one's distance if that is more, and gaps are those on the k-mesh. There is no spin–orbit coupling, zero-point motion or temperature.", "known_errors": "On the cases calculated so far, the main method missed its check against published measurements, most of them taken from abstracts or at second hand: Griffith's toughness was off by 31% (0.18 MPa√m) at the median of 37 measured planes of brittle crystals, and too low in 25, and the order was right in 92% of the pairs whose measurements differ by over 30%. The plane of lowest toughness was one that is seen to cleave most readily in 36 of 47 crystals. In a sample of planes, a finer k-mesh or a thicker slab moved the work by under 1%, but by 3% where a face reconstructs deeply. Single points in a second code, our DFT code, on the same structures gave most works within 2%, and all within about 4%. With dispersion a slab still attracts its images: twice the vacuum raised such functionals' works by up to 0.013 J/m², which is 3% of a layered crystal's. A harder search of the wider cells was then added wherever a wider form competes, except in metallic elements, but such a plane may have a still lower one. The traction is that of the cut of the lowest rigid work, and on the learned potential another cut's peak is over 10% lower in 4% of planes. ", "rigid_work_of_separation_J_per_m2": {"r2SCAN+rVV10": 0.397}, "relaxed_work_of_separation_J_per_m2": {"r2SCAN+rVV10": 0.397}, "agreement_on_the_lowest_work": "The methods span 0.039 J/m², or 10% of their mean size.", "peak_traction_GPa": {"r2SCAN+rVV10": 1.85, "rev-vdW-DF2": 1.85, "optB88-vdW": 1.87}, "agreement_on_the_traction": "The methods span 0.02 GPa, or 1% of their mean size.", "opening_at_the_peak_r2SCAN+rVV10_ang": 0.6, "Griffith_toughness_r2SCAN+rVV10_MPa_sqrt_m": [0.143, 0.143], "stiffness_along_the_normal_r2SCAN+rVV10_GPa": 50, "cut": {"bonds_broken_in_the_cell": "none", "outermost_atoms": "1 S on both faces", "gap_between_its_atomic_planes_ang": 3.12}, "perfect_crystal_r2SCAN+rVV10": {"space_group": "P6_3/mmc (194)", "conventional_cell_to_which_the_indices_refer": {"a_ang": 3.17, "c_ang": 12.481, "gamma": 120.0}, "gap_eV": 1.15, "atoms": [{"element": "S", "neighbours_ang": "3 W at 2.406", "bader_charge_e": -0.71}, {"element": "W", "neighbours_ang": "6 S at 2.406", "bader_charge_e": 1.42}]}, "rigid_opening_r2SCAN+rVV10": {"columns": ["opening_ang", "energy_J_per_m2", "traction_GPa", "gap_eV"], "rows": ["0 | 0.0 | 0.0 | 1.14", "0.15 | 0.008 | 0.96 | 1.16", "0.3 | 0.026 | 1.52 | 1.18", "0.45 | 0.051 | 1.75 | 1.2", "0.6 | 0.078 | 1.85 | 1.21", "0.8 | 0.114 | 1.79 | 1.22", "1.05 | 0.156 | 1.6 | 1.24", "1.4 | 0.206 | 1.28 | 1.25", "1.9 | 0.259 | 0.87 | 1.26", "2.6 | 0.305 | 0.53 | 1.27", "3.6 | 0.342 | 0.27 | 1.28", "apart | 0.397 | – | 1.28"]}, "starts_on_the_coarser_mesh_r2SCAN+rVV10": [{"start": "the rigid cut", "work_J_per_m2": 0.4, "ended": "as the one given"}, {"start": "the potential's lowest", "work_J_per_m2": 0.46}, {"start": "a shake of the best", "work_J_per_m2": 0.4}, {"start": "the potential's lowest", "cells": 2, "work_J_per_m2": 0.46}], "relaxed_slab_r2SCAN+rVV10": {"slab_gap_eV": 1.28, "ionisation_energy_of_the_highest_filled_level_which_may_be_a_surface_state_eV": 5.36, "outermost_atoms_of_either_face": [{"element": "S", "depth_ang": 0.0, "moved_outwards_ang": 0.0, "moved_sideways_ang": 0.0, "neighbours_ang": "3 W at 2.406", "bader_charge_e": -0.71}, {"element": "W", "depth_ang": 1.56, "moved_outwards_ang": 0.0, "moved_sideways_ang": 0.0, "neighbours_ang": "6 S at 2.406", "bader_charge_e": 1.42}], "structure": {"cell_ang": [[3.17, 0.0, 0.0], [1.585, 2.746, 0.0], [0.0, 0.0, 34.3]], "atoms_ang": ["S -1.585 0.915 6.250", "W -1.585 -0.915 7.812", "S -1.585 0.915 9.374", "S -1.585 -0.915 12.491", "W -1.585 0.915 14.052", "S -1.585 -0.915 15.614", "S -1.585 0.915 18.731", "W -1.585 -0.915 20.293", "S -1.585 0.915 21.855", "S -1.585 -0.915 24.972", "W -1.585 0.915 26.534", "S -1.585 -0.915 28.096"]}}, "run_times": ["r²SCAN+rVV10 relaxation of the crystal, in VASP (6 atoms): 922 s on 16 vCPUs (AMD EPYC).", "a search of cuts and their faces on the learned potential PET-MAD (12 atoms): 227 s on 16 vCPUs (Intel Xeon).", "r²SCAN+rVV10 relaxation of a slab, in VASP, 4 runs (12 to 24 atoms): 99 to 589 s each on 16 vCPUs (AMD EPYC).", "r²SCAN+rVV10 relaxation of a slab, from a shake, in VASP (12 atoms): 348 s on 16 vCPUs (AMD EPYC).", "r²SCAN+rVV10 single point of the closed cell, in VASP (12 atoms): 139 s on 16 vCPUs (AMD EPYC).", "r²SCAN+rVV10 single point of a slab, in VASP, 2 runs (12 atoms): 122 to 146 s each on 16 vCPUs (AMD EPYC).", "r²SCAN+rVV10 single point of a partly opened cut, in VASP, 10 runs (12 atoms): 80 to 221 s each on 16 vCPUs (AMD EPYC, Intel Xeon).", "rev-vdW-DF2 relaxation of the crystal, in VASP (6 atoms): 367 s on 16 vCPUs (AMD EPYC).", "rev-vdW-DF2 single point of the closed cell, in VASP (12 atoms): 85 s on 16 vCPUs (AMD EPYC).", "rev-vdW-DF2 single point of a slab, in VASP, 2 runs (12 atoms): 77 to 101 s each on 16 vCPUs (AMD EPYC).", "rev-vdW-DF2 single point of a partly opened cut, in VASP (12 atoms): 65 s on 16 vCPUs (AMD EPYC).", "optB88-vdW relaxation of the crystal, in VASP (6 atoms): 239 s on 16 vCPUs (AMD EPYC).", "optB88-vdW single point of the closed cell, in VASP (12 atoms): 97 s on 16 vCPUs (AMD EPYC).", "optB88-vdW single point of a slab, in VASP, 2 runs (12 atoms): 69 to 96 s each on 16 vCPUs (AMD EPYC).", "optB88-vdW single point of a partly opened cut, in VASP (12 atoms): 61 s on 16 vCPUs (AMD EPYC).", "a search of faces in a wider cell on the learned potential PET-MAD, 4 runs (24 to 48 atoms): 750 to 5,622 s each on 16 vCPUs (AMD EPYC, Intel Xeon).", "r²SCAN+rVV10 phonons and stiffness of the unstrained crystal, in VASP (24 atoms): 1,774 s on 32 vCPUs (Intel Xeon)."]}